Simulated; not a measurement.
{"series": "Pairs of Ca on a site of Ga with a defect on a site of Ga in β-Ga2O3, at the charge -2", "what_changes": "the partner", "about": "These values are gathered from the members' own records, and the series may have further members that aren't given here. A pair of members is compared in the methods that have both. The methods disagree on it if two put it in opposite orders, each by more than any stated margin, and it's otherwise too close to tell if one is within that margin. Signs are counted likewise. A percentage is null where the mean size is within the margin. Agreement between methods doesn't show that they're right.", "quantities": [{"quantity": "the relaxation volume with the Fermi level tied to the valence band's edge, in Å³", "methods_and_checks": ["Plane-wave PAW DFT, from supercells' stresses, with each method on its own lattice. Against measurements, and as a share of their mean size, HSE06 missed the volumes of 12 dopants in Si, Ge, GaAs and diamond by 20% on average, the pressure shifts of 16 levels in Si, Ge, GaAs and InP by 19%, and the traceless dipoles of 6 defects in Si and diamond by 26%, with every clear sign right. Most of those levels' shifts are largely the band's own. No other host was checked, and so no oxide or nitride."], "members": [{"member": "Be on a site of Ga", "note": "In the search this pair lay above its separated parts at every Fermi level, so it isn't bound, and would last only while they can't move.", "HSE06": 6.0, "DD-r²SCAN": 5.9, "r²SCAN": 6.1}, {"member": "Li on a site of Ga", "HSE06": 13.2, "DD-r²SCAN": 12.7, "r²SCAN": 12.6}, {"member": "Mg on a site of Ga", "note": "In the search this pair lay above its separated parts at every Fermi level, so it isn't bound, and would last only while they can't move.", "HSE06": 16.7, "DD-r²SCAN": 16.3, "r²SCAN": 16.6, "HSEsol": 15.9}, {"member": "Zn on a site of Ga", "note": "In the search this pair lay above its separated parts at every Fermi level, so it isn't bound, and would last only while they can't move.", "HSE06": 16.5, "DD-r²SCAN": 15.9, "r²SCAN": 16.2}], "agreement": {"margin": 0.7, "all methods": {"on_each_member's_sign": {"agree": 4, "disagree": 0}, "on_each_pair's_order": {"agree": 5, "disagree": 0, "too_close_to_tell": 1}}, "DD-r²SCAN against HSE06": {"on_each_member's_sign": {"agree": 4, "disagree": 0}, "on_each_pair's_order": {"agree": 5, "disagree": 0, "too_close_to_tell": 1}, "mean_difference": -0.4, "mean_absolute_difference_as_percent_of_the_mean_size": 3.1, "mean_absolute_difference_in_changes_between_members_as_percent_of_their_mean_size": 4.5}, "r²SCAN against HSE06": {"on_each_member's_sign": {"agree": 4, "disagree": 0}, "on_each_pair's_order": {"agree": 5, "disagree": 0, "too_close_to_tell": 1}, "mean_difference": -0.225, "mean_absolute_difference_as_percent_of_the_mean_size": 2.1, "mean_absolute_difference_in_changes_between_members_as_percent_of_their_mean_size": 6.5}}}]}